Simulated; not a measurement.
{"material": "amorphous Si₄₈Sr₄₇Ti₅ oxynitride with 39% N", "family": "silicate, aluminate and oxynitride glasses", "design": {"Al": 0, "Mg": 0, "Sr": 47, "La": 0, "Y": 0, "Sc": 0, "Ta": 0, "Ti": 5, "nitrogen": 39}, "nominal_atomic_percent": {"Si": 21.05, "Sr": 20.61, "Ti": 2.19, "O": 34.25, "N": 21.9}, "method": "One small cell of this glass, which a learned potential quenched from the melt. r²SCAN in the DFT code relaxed the atoms without spin, in a cell whose volume the potential had set, and HSE06 was run on the result. A gap lies between a cell's highest filled and lowest empty levels at Γ, so tail and defect states count. The formation energy is from the elements' crystals and O₂ and N₂ molecules, with no correction. The quench is many orders of magnitude faster than any real melt's, and the glass has no hydrogen or pores, so a deposited film may be denser or lighter. This composition may crystallise, unmix or lose nitrogen when it is really melted.", "check_against_measurements": "None of these values has been checked against measurements.", "atoms_in_the_cell": {"N": 18, "O": 28, "Si": 18, "Sr": 17, "Ti": 1}, "shows_crystalline_order": false, "formation_energy_ev_per_atom": -2.376, "r2scan_gap_ev": 2.96, "hse06_gap_ev": 3.797, "relaxation": {"converged": true, "steps": 9, "energy_change_ev": -0.209, "largest_force_left_ev_per_angstrom": 0.032}, "structure_from_the_learned_potential": {"cubic_cell_side_angstrom": 10.729, "positions_angstrom": {"N": [[1.824, 6.102, 2.453], [0.941, 5.149, 7.826], [8.944, 10.101, 0.204], [3.819, 5.983, 9.963], [10.223, 2.668, 7.445], [0.768, 1.389, 9.655], [3.706, 3.477, 3.687], [2.547, 8.297, 0.723], [8.631, 1.657, 9.828], [1.945, 8.386, 4.147], [1.318, 3.75, 5.402], [3.397, 0.353, 9.144], [8.089, 6.726, 4.009], [10.654, 8.697, 2.034], [4.873, 8.736, 9.949], [10.129, 4.012, 9.925], [8.069, 9.362, 2.863], [2.387, 2.617, 7.756]], "O": [[5.729, 6.04, 7.905], [9.107, 9.98, 8.133], [2.851, 5.941, 4.879], [4.889, 1.859, 6.624], [4.448, 9.343, 7.103], [9.929, 1.647, 1.577], [6.435, 5.049, 10.267], [9.393, 4.501, 3.441], [8.446, 7.511, 0.761], [1.673, 2.673, 1.988], [6.78, 10.534, 9.061], [4.794, 3.658, 8.677], [0.511, 6.498, 10.269], [7.454, 8.775, 5.551], [0.634, 10.714, 3.956], [3.918, 4.26, 6.269], [1.404, 10.726, 7.295], [7.37, 4.531, 5.404], [8.269, 1.091, 4.328], [6.856, 4.529, 2.829], [7.354, 1.001, 1.701], [4.097, 2.948, 1.061], [9.191, 6.256, 8.562], [2.709, 8.32, 8.782], [5.918, 0.125, 3.811], [4.363, 7.287, 3.263], [9.988, 8.583, 4.696], [3.41, 0.821, 2.611]], "Si": [[10.179, 2.43, 9.195], [2.861, 4.228, 4.915], [1.971, 1.046, 8.463], [3.972, 9.546, 8.678], [10.542, 5.469, 9.083], [5.185, 5.244, 9.239], [7.435, 0.204, 3.233], [8.348, 10.72, 9.354], [8.994, 8.853, 1.456], [8.353, 8.328, 4.279], [3.544, 7.689, 10.194], [0.961, 3.562, 7.088], [3.236, 2.455, 2.4], [0.494, 9.11, 3.657], [8.754, 1.036, 0.759], [3.997, 2.996, 7.336], [2.77, 7.023, 3.564], [7.942, 5.072, 3.945]], "Sr": [[5.979, 2.691, 4.403], [1.285, 0.357, 1.218], [4.643, 9.43, 2.029], [10.597, 2.471, 3.654], [9.975, 0.289, 6.136], [7.991, 4.282, 7.764], [2.999, 6.436, 7.338], [4.798, 5.215, 1.774], [5.914, 6.812, 5.448], [0.105, 6.042, 4.671], [6.405, 10.611, 6.587], [2.937, 10.618, 5.292], [1.985, 3.877, 10.561], [5.412, 1.618, 10.224], [8.554, 5.054, 0.955], [0.39, 9.001, 9.079], [7.172, 7.769, 9.36]], "Ti": [[1.123, 7.267, 1.209]]}}, "structure_relaxed_by_dft": {"cubic_cell_side_angstrom": 10.729, "positions_angstrom": {"N": [[1.847, 6.14, 2.361], [0.81, 5.189, 7.701], [8.837, 10.046, 0.2], [3.807, 5.992, 9.952], [10.216, 2.624, 7.469], [0.791, 1.33, 9.647], [3.703, 3.478, 3.673], [2.527, 8.334, 0.659], [8.652, 1.637, 9.852], [1.924, 8.376, 4.149], [1.304, 3.664, 5.38], [3.438, 0.365, 9.149], [8.144, 6.71, 4.129], [10.638, 8.694, 2.056], [4.903, 8.738, 9.967], [10.184, 3.992, 9.909], [8.058, 9.339, 2.893], [2.386, 2.672, 7.786]], "O": [[5.749, 6.077, 7.916], [9.185, 10.005, 8.16], [2.757, 5.91, 4.849], [4.932, 1.926, 6.621], [4.496, 9.387, 7.107], [9.963, 1.472, 1.612], [6.421, 5.042, 10.273], [9.363, 4.473, 3.449], [8.44, 7.455, 0.808], [1.686, 2.646, 1.972], [6.79, 10.607, 8.954], [4.832, 3.687, 8.653], [0.504, 6.493, 10.207], [7.42, 8.802, 5.556], [0.66, 10.719, 3.987], [3.883, 4.293, 6.262], [1.474, 0.041, 7.271], [7.365, 4.489, 5.407], [8.259, 1.056, 4.383], [6.819, 4.607, 2.844], [7.363, 1.009, 1.746], [4.11, 2.953, 1.057], [9.09, 6.191, 8.637], [2.767, 8.328, 8.735], [5.911, 0.115, 3.821], [4.34, 7.277, 3.276], [9.971, 8.629, 4.738], [3.456, 0.824, 2.592]], "Si": [[10.208, 2.397, 9.221], [2.836, 4.2, 4.906], [2.026, 1.08, 8.469], [4.031, 9.565, 8.681], [10.504, 5.467, 9.054], [5.192, 5.274, 9.234], [7.437, 0.188, 3.272], [8.343, 10.711, 9.337], [8.972, 8.819, 1.476], [8.351, 8.329, 4.326], [3.553, 7.698, 10.162], [0.914, 3.555, 7.061], [3.245, 2.449, 2.383], [0.472, 9.121, 3.677], [8.749, 0.975, 0.775], [4.001, 3.037, 7.331], [2.737, 7.012, 3.548], [7.933, 5.067, 3.959]], "Sr": [[5.98, 2.697, 4.35], [1.349, 0.32, 1.226], [4.659, 9.428, 2.007], [10.581, 2.45, 3.619], [10.032, 0.321, 6.157], [7.949, 4.233, 7.784], [2.918, 6.418, 7.332], [4.769, 5.239, 1.757], [5.931, 6.808, 5.495], [0.042, 6.006, 4.766], [6.405, 10.67, 6.52], [2.936, 10.623, 5.24], [1.964, 3.921, 10.626], [5.396, 1.616, 10.209], [8.549, 5.023, 0.931], [0.51, 9.172, 9.132], [7.236, 7.772, 9.364]], "Ti": [[1.102, 7.294, 1.151]]}}, "run_times": ["a learned potential's quench at 7 K/ps in LAMMPS, 4 melts to a run, 4 runs (401 to 402 atoms): 2,554 to 3,685 s each on 4 vCPUs (AMD EPYC).", "a learned potential's quench of 6 small cells in LAMMPS (82 atoms): 161 s on 4 vCPUs (AMD EPYC).", "r²SCAN relaxation, 6 runs (82 atoms): 32 to 178 s each on 16 vCPUs (Intel Xeon).", "r²SCAN single point, 6 runs (82 atoms): 9 to 24 s each on 16 vCPUs (Intel Xeon).", "HSE06 single point, 6 runs (82 atoms): 24 to 58 s each on 16 vCPUs (Intel Xeon)."]}